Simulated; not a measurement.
{"series": "Paramagnetic Pd on a cation's site, where that cation's formal charge and the defect's charge add to +5, with S = 1/2", "what_changes": "the host or the site, and with them perhaps the atom that holds the spin", "about": "These values are gathered from the members' own records, and the series may have further members that aren't given here. A pair of members is compared in the methods that have both. The methods disagree on it if two put it in opposite orders, each by more than any stated margin, and it's otherwise too close to tell if one is within that margin. Signs are counted likewise. A percentage is null where the mean size is within the margin. Agreement between methods doesn't show that they're right.", "quantities": [{"quantity": "the isotropic hyperfine coupling of ¹⁰⁵Pd, in MHz", "methods_and_checks": ["These are calculated by DFT in VASP, in HSE06, a dielectric-dependent PBE0, r²SCAN and PBEsol, all at HSE06's static structure, with no spin–orbit coupling. Even in the hybrids, a small isotropic part can be off by tens of per cent or more for that reason, as each record's tests on radicals show. Each cell has one k-point. For the same spin density a coupling goes as 1/S. Against measured couplings, HSE06's median error in size was 7% for nuclei other than transition-metal guests' own, which passed our check, and 39% for those, which missed it: d³ and d⁵ ions were too small, and the d⁷ and d⁸ ions of Co, Ni and Cu too large."], "members": [{"member": "Pd_Al(+2) in wurtzite AlN", "note": "its own record has a further note. The energy changes little in HSE06 as the spin is shared otherwise among its atoms, so a real centre may share it otherwise, or show an average.", "HSE06": 52.4, "DD-PBE0": 52.6, "r²SCAN": 48.1, "PBEsol": 28.1}, {"member": "Pd_Hf(+1) in monoclinic HfO₂", "HSE06": 19.8, "DD-PBE0": 19.7, "r²SCAN": 18.7, "PBEsol": 16.5}, {"member": "Pd_Si(+1) in β-Si₃N₄", "HSE06": 58.9, "DD-PBE0": 60.5, "r²SCAN": 51.3, "PBEsol": 30.5}, {"member": "Pd_Sn(+1) in rutile SnO₂", "HSE06": 24.8, "DD-PBE0": 24.8, "r²SCAN": 24.5, "PBEsol": 19.2}, {"member": "Pd_Ti(+1) in rutile TiO₂", "note": "perhaps not the lowest state", "HSE06": 21.4, "DD-PBE0": 20.8, "r²SCAN": 18.5, "PBEsol": 14.3}, {"member": "Pd_Zr(+1) in monoclinic ZrO₂", "note": "a small coupling of Zr is rough; perhaps not the lowest state", "HSE06": 20.6, "DD-PBE0": 20.6, "r²SCAN": 19.7, "PBEsol": 18.6}], "agreement": {"margin": 1.0, "all methods": {"on_each_member's_sign": {"agree": 6, "disagree": 0}, "on_each_pair's_order": {"agree": 11, "disagree": 1, "too_close_to_tell": 3}}, "DD-PBE0 against HSE06": {"on_each_member's_sign": {"agree": 6, "disagree": 0}, "on_each_pair's_order": {"agree": 13, "disagree": 0, "too_close_to_tell": 2}, "mean_difference": 0.183, "mean_absolute_difference_as_percent_of_the_mean_size": 1.3, "mean_absolute_difference_in_changes_between_members_as_percent_of_their_mean_size": 4.0}, "r²SCAN against HSE06": {"on_each_member's_sign": {"agree": 6, "disagree": 0}, "on_each_pair's_order": {"agree": 12, "disagree": 0, "too_close_to_tell": 3}, "mean_difference": -2.85, "mean_absolute_difference_as_percent_of_the_mean_size": 8.6, "mean_absolute_difference_in_changes_between_members_as_percent_of_their_mean_size": 16.5}, "PBEsol against HSE06": {"on_each_member's_sign": {"agree": 6, "disagree": 0}, "on_each_pair's_order": {"agree": 11, "disagree": 1, "too_close_to_tell": 3}, "mean_difference": -11.8, "mean_absolute_difference_as_percent_of_the_mean_size": 35.7, "mean_absolute_difference_in_changes_between_members_as_percent_of_their_mean_size": 66.8}}}, {"quantity": "the net spin in the space that is nearer to the guest than to any other atom, in electrons", "methods_and_checks": ["These are calculated by DFT in VASP, in HSE06, a dielectric-dependent PBE0, r²SCAN and PBEsol, all at HSE06's static structure, with no spin–orbit coupling. Even in the hybrids, a small isotropic part can be off by tens of per cent or more for that reason, as each record's tests on radicals show. Each cell has one k-point. For the same spin density a coupling goes as 1/S. Against measured couplings, HSE06's median error in size was 7% for nuclei other than transition-metal guests' own, which passed our check, and 39% for those, which missed it: d³ and d⁵ ions were too small, and the d⁷ and d⁸ ions of Co, Ni and Cu too large."], "members": [{"member": "Pd_Al(+2) in wurtzite AlN", "note": "its own record has a further note. The energy changes little in HSE06 as the spin is shared otherwise among its atoms, so a real centre may share it otherwise, or show an average.", "HSE06": 0.334, "DD-PBE0": 0.335, "r²SCAN": 0.353, "PBEsol": 0.343}, {"member": "Pd_Hf(+1) in monoclinic HfO₂", "HSE06": 0.05, "DD-PBE0": 0.057, "r²SCAN": 0.098, "PBEsol": 0.137}, {"member": "Pd_Si(+1) in β-Si₃N₄", "HSE06": 0.338, "DD-PBE0": 0.338, "r²SCAN": 0.345, "PBEsol": 0.326}, {"member": "Pd_Sn(+1) in rutile SnO₂", "HSE06": 0.143, "DD-PBE0": 0.147, "r²SCAN": 0.249, "PBEsol": 0.236}, {"member": "Pd_Ti(+1) in rutile TiO₂", "note": "perhaps not the lowest state", "HSE06": 0.077, "DD-PBE0": 0.117, "r²SCAN": 0.127, "PBEsol": 0.129}, {"member": "Pd_Zr(+1) in monoclinic ZrO₂", "note": "a small coupling of Zr is rough; perhaps not the lowest state", "HSE06": 0.052, "DD-PBE0": 0.064, "r²SCAN": 0.103, "PBEsol": 0.159}], "agreement": {"margin": 0.02, "all methods": {"on_each_member's_sign": {"agree": 6, "disagree": 0}, "on_each_pair's_order": {"agree": 11, "disagree": 1, "too_close_to_tell": 3}}, "DD-PBE0 against HSE06": {"on_each_member's_sign": {"agree": 6, "disagree": 0}, "on_each_pair's_order": {"agree": 13, "disagree": 0, "too_close_to_tell": 2}, "mean_difference": 0.0107, "mean_absolute_difference_as_percent_of_the_mean_size": 6.4, "mean_absolute_difference_in_changes_between_members_as_percent_of_their_mean_size": 10.0}, "r²SCAN against HSE06": {"on_each_member's_sign": {"agree": 6, "disagree": 0}, "on_each_pair's_order": {"agree": 13, "disagree": 0, "too_close_to_tell": 2}, "mean_difference": 0.0468, "mean_absolute_difference_as_percent_of_the_mean_size": 28.3, "mean_absolute_difference_in_changes_between_members_as_percent_of_their_mean_size": 25.2}, "PBEsol against HSE06": {"on_each_member's_sign": {"agree": 6, "disagree": 0}, "on_each_pair's_order": {"agree": 11, "disagree": 1, "too_close_to_tell": 3}, "mean_difference": 0.056, "mean_absolute_difference_as_percent_of_the_mean_size": 36.2, "mean_absolute_difference_in_changes_between_members_as_percent_of_their_mean_size": 37.5}}}]}